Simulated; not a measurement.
{"formula": "CsH3F4", "space_group": "R-3c", "property": "effective masses", "method": {"name": "r²SCAN without spin–orbit coupling or phonons, as the bare bands' conductivity masses, averaged over each edge's carriers at 300 K", "program": "The DFT code and BoltzTraP2 26.3.1", "known_error": "We have no test on bands as narrow as its holes', whose masses depend strongly on the functional, and whose real carriers often hop as small polarons, while in our tests the electrons' masses of 12 semiconductors were 8% off HSE06's."}, "notes": ["A carrier's mass is the harmonic mean over directions.", "The distance to the next band is the least at one k-point, among the states within 0.1 eV of the edge.", "The remaining notes are on the crystal's structure and ground state.", "The gap of a halide in r²SCAN is typically 25 to 35% too narrow, by our tests."], "values": {"electron_mass_mₑ": 0.55, "electron_density_of_states_mass_mₑ": 0.55, "effective_density_of_conduction_states_at_300_K_per_cm3": 1e+19, "conduction_bottom_at": "Γ", "distance_to_the_next_conduction_band_eV": 2.09, "hole_mass_mₑ": 9.2, "hole_masses_by_direction_mₑ": {"in the ab plane": 27, "along c": 4.0}, "hole_density_of_states_mass_mₑ": 18, "effective_density_of_valence_states_at_300_K_per_cm3": 2e+21, "valence_top_at": "Γ", "distance_to_the_next_valence_band_eV": 0.0}, "structure": {"cell": {"a": 8.098, "c": 12.741}, "sites": [["Cs", "6b", 0, 0, 0], ["H", "18e", 0.176, 0, 0.25], ["F", "6a", 0, 0, 0.25], ["F", "18e", 0.2967, 0, 0.25]], "relaxed_in": "r²SCAN", "starting_structure": "a guess, made by putting other elements into another crystal's structure, and relaxing or resizing it with learned potentials"}, "ground_state": {"method": "r²SCAN", "program": "dft", "energy_above_hull_meV_per_atom": 0, "magnetic_order": "none"}, "run_times": {"this_property": ["r²SCAN single point with band energies (16 atoms, 50 k-points, bands at 31 k-points): 16 s on 4 vCPUs (Intel Xeon).", "r²SCAN single point with band energies, 4 runs (16 atoms, 50 k-points): from 9 s (bands at 181 k-points) to 15 s (bands at 320 k-points) on 16 vCPUs (Intel Xeon), summing to 49 s.", "BoltzTraP2, band interpolation and Boltzmann transport (16 atoms, 13 bands, 402 irreducible k-points): 6 s on 4 vCPUs (Intel Xeon).", "Together these used 15 vCPU-minutes."]}}